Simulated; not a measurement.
{"formula": "Pt2PoSe3", "space_group": "C2/m", "property": "electric field gradients and quadrupole couplings", "method": {"name": "r²SCAN+rVV10", "program": "dft", "known_error": "In our tests on 74 crystals, 83 quadrupole couplings of various elements lay typically 10% from the measured ones, and within 25% four times in five, though small ones can be far off."}, "notes": ["The gradients are for atoms at rest. Vzz is the tensor's principal value of largest size. A site's number counts its element's sites in the structure's order.", "Spin–orbit coupling is left out, which can move the gradients at and beside Pt and Po. In our tests it moved some heavy elements' by next to nothing, and Bi's in Bi₂Se₃ by over half.", "We haven't compared a gradient at Po with measurement, so the known error doesn't cover it.", "The remaining notes are on the crystal's structure and ground state.", "Nearly all the compounds of Po from which the hull is built are copies of like elements' compounds, so a missing competing phase is likelier than usual."], "caution": "Some of these results are doubtful; see the notes after them.", "values": {"sites": {"Pt1": {"Vzz_1e21_V_per_m2": null}, "Pt2": {"Vzz_1e21_V_per_m2": null}, "Po": {"Vzz_1e21_V_per_m2": -11.1, "asymmetry": 0.67, "Vzz_axis": "at 45° to its shortest bond (to Pt)"}, "Se1": {"Vzz_1e21_V_per_m2": -7.26, "asymmetry": 0.83}, "Se2": {"Vzz_1e21_V_per_m2": -7.36, "asymmetry": 0.64}, "Se3": {"Vzz_1e21_V_per_m2": -10.9, "asymmetry": 0.34}}}, "structure": {"cell": {"a": 15.532, "b": 3.796, "c": 12.436, "beta": 125.65}, "sites": [["Pt", "4i", 0.1246, 0, 0.3826], ["Pt", "4i", 0.3695, 0, 0.125], ["Po", "4i", 0.0795, 0, 0.6917], ["Se", "4i", 0.1773, 0, 0.0374], ["Se", "4i", 0.3149, 0, 0.4541], ["Se", "4i", 0.4367, 0, 0.7815]], "relaxed_in": "r²SCAN+rVV10", "starting_structure": "a guess, made by putting other elements into another crystal's structure, with its cell estimated from like compounds, by learned potentials and a fit to DFT's volumes"}, "ground_state": {"method": "r²SCAN+rVV10", "program": "dft", "energy_above_hull_meV_per_atom": 48, "magnetic_order": "none"}, "notes_on_the_results": {"notes": ["In 10²¹ V/m², Vzz comes out as +7.39 (asymmetry 0.02) at Pt1 and +9.21 (asymmetry 0.27) at Pt2. That isn't given as a value, since it's what is left of large parts that cancel, on which our codes have disagreed.", "By Löwdin's projections, Po's p orbital along the axis of Vzz holds 1.34 electrons, and the two across it 1.29 each on average. These counts move charge from anions to cations, so they compare only between sites with like neighbours, and to about 0.03 electron. In our tests an imbalance of under 0.2 electron followed the gradient poorly.", "At Se1, Se2 and Se3, a coarser mesh of k-points may change the gradient by up to a quarter, or by 0.04 × 10²¹ V/m² where it is small.", "Where the asymmetry is near 1, Vzz's sign and axis say little.", "The remaining notes are on the crystal's structure and ground state.", "The ground state's bands, in r²SCAN+rVV10, touch or overlap only slightly, and that functional can close a real gap.", "Spin–orbit coupling takes the ground state's density of states at the Fermi level from 0.10 to 0.22 per eV per atom."]}, "run_times": {"this_property": ["r²SCAN+rVV10 single point with electric field gradients, 2 runs (12 atoms): 36 s (300 k-points) and 44 s (640 k-points) on 16 vCPUs (Intel Xeon).", "r²SCAN+rVV10 single point (12 atoms, 300 k-points): 48 s on 16 vCPUs (Intel Xeon).", "Together these used 34 vCPU-minutes."]}}